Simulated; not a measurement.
{"formula": "Y12Ni6Si", "space_group": "Im-3", "property": "magnetic ground state among collinear orders", "method": {"name": "r²SCAN", "program": "dft", "known_error": "On metals of V to Ni other than oxides and halides in our tests, it told rightly whether a magnet has a net moment or is an antiferromagnet in 82 of 96, made strong magnets' net moments 14% too large on average, and gave moments to 13 of 22 that have no magnetic order. Its competing phases and elements may have used any of our builds. Put on one zero, their energies agreed within 0.13 meV per atom in nine of ten, but about one magnetic run in fifty ended in another state."}, "notes": ["The moments are spins alone, and a site's is that within a sphere whose radius is about 0.4 of its atom's shortest bond."], "caution": "Some of these results are doubtful; see the notes after them.", "values": {"magnetic_order": "ferromagnetic", "kind_of_order_is_decided_in_this_method": false, "net_moment_μB_per_formula_unit": 1.45, "magnetisation_T": 0.038, "site_moments_μB": {"Ni": 0.06}, "spin_polarisation_at_fermi_level_percent": -9, "list_of_orders": [{"order": "parallel spins", "energy_meV_per_magnetic_atom": 0}, {"order": "no moments", "energy_meV_per_magnetic_atom": 3.4}]}, "structure": {"cell": {"a": 9.655}, "sites": [["Y", "24g", 0, 0.1879, 0.3017], ["Ni", "12e", 0.122, 0, 0.5], ["Si", "2a", 0, 0, 0]], "relaxed_in": "r²SCAN", "starting_structure": "a guess, made by putting other elements into another crystal's structure, and relaxing or resizing it with learned potentials"}, "ground_state": {"method": "r²SCAN", "program": "dft", "energy_above_hull_meV_per_atom": 29}, "notes_on_the_results": {"notes": ["By their coarse meshes of k-points, the list's energies can be several meV off.", "The polarisation is averaged over about 0.1 eV, and is negative since it favours the minority spin.", "The magnetic order is undecided, since the lowest states are too close to rank with confidence. One of them has no moments, and the values are for another. DFT often gives a metal weak moments that the real one lacks, so this one's may not be real.", "No state is clearly lower than this one, of those found from eight collinear starts. The list's distances and energies, per Ni, are from rougher runs with fewer k-points, on the structure relaxed from parallel spins. With the full k-points, and relaxed only where that promised a gain, the best other state lies 2.7 meV per Ni higher. Most of the moment lies outside the spheres of the atoms that count as magnetic, so these energies aren't couplings between those atoms' spins. One rougher run, whose opposed spins are slight within the atomic spheres, ended 1.8 meV per Ni above parallel spins, and isn't counted among the other states."]}}